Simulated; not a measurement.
{"series": "The cleavage of fcc Cu, with Cd on Cu sites, 1 in 4 cells", "what_changes": "the plane", "about": "These values are gathered from the members' own records, and the series may have further members that aren't given here. A pair of members is compared in the methods that have both. The methods disagree on it if two put it in opposite orders, each by more than any stated margin, and it's otherwise too close to tell if one is within that margin. Signs are counted likewise. A percentage is null where the mean size is within the margin. Agreement between methods doesn't show that they're right.", "quantities": [{"quantity": "the change in the relaxed work of separation, in eV for each guest", "methods_and_checks": ["The work of separation is the energy to part the crystal at a cut, per unit area, and so is the sum of the two new faces' energies. The rigid one moves the two sides apart with no atom relaxed, and the traction is its slope with the opening. The relaxed work's change for each guest is the guest's energy on the new face less that in the crystal, which is the segregation energy in Rice and Wang's theory of embrittlement. A negative one weakens the crystal. The number of guests is fixed, as in a fast fracture, and every cell is neutral. r²SCAN relaxed a member in VASP 6.6.1 (a patched build), and any other functional is a single point on its structures, strained to its own lattice but for HSE06 and r²SCAN+rVV10. On the cases calculated so far, the main method missed its check against published measurements, most of them taken from abstracts or at second hand: against solutes' measured enthalpies of segregation to elements' surfaces, the sign was right in 63 of 69. The size was off by 85% (0.33 eV) at the median of 30, and typically 1.7 times the measured one, and the order was right in 87% of the pairs whose measurements differ by over 30%."], "members": [{"member": "(1 1 1)", "r2SCAN": -1.09, "PBEsol": -1.02, "RPBE": -0.92, "r2SCAN+rVV10": -1.08}, {"member": "(1 0 0)", "r2SCAN": -1.06, "PBEsol": -1.02, "RPBE": -0.9, "r2SCAN+rVV10": -1.09}], "agreement": {"margin": 0.03, "all methods": {"on_each_member's_sign": {"agree": 2, "disagree": 0}, "on_each_pair's_order": {"agree": 0, "disagree": 0, "too_close_to_tell": 1}}, "PBEsol against r2SCAN": {"on_each_member's_sign": {"agree": 2, "disagree": 0}, "on_each_pair's_order": {"agree": 0, "disagree": 0, "too_close_to_tell": 1}, "mean_difference": 0.055, "mean_absolute_difference_as_percent_of_the_mean_size": 5.1, "mean_absolute_difference_in_changes_between_members_as_percent_of_their_mean_size": 100.0}, "RPBE against r2SCAN": {"on_each_member's_sign": {"agree": 2, "disagree": 0}, "on_each_pair's_order": {"agree": 0, "disagree": 0, "too_close_to_tell": 1}, "mean_difference": 0.165, "mean_absolute_difference_as_percent_of_the_mean_size": 15.3, "mean_absolute_difference_in_changes_between_members_as_percent_of_their_mean_size": 33.3}, "r2SCAN+rVV10 against r2SCAN": {"on_each_member's_sign": {"agree": 2, "disagree": 0}, "on_each_pair's_order": {"agree": 0, "disagree": 0, "too_close_to_tell": 1}, "mean_difference": -0.01, "mean_absolute_difference_as_percent_of_the_mean_size": 1.9, "mean_absolute_difference_in_changes_between_members_as_percent_of_their_mean_size": 133.3}}}, {"quantity": "the change in the peak of the rigid traction, in per cent", "methods_and_checks": ["The work of separation is the energy to part the crystal at a cut, per unit area, and so is the sum of the two new faces' energies. The rigid one moves the two sides apart with no atom relaxed, and the traction is its slope with the opening. The relaxed work's change for each guest is the guest's energy on the new face less that in the crystal, which is the segregation energy in Rice and Wang's theory of embrittlement. A negative one weakens the crystal. The number of guests is fixed, as in a fast fracture, and every cell is neutral. r²SCAN relaxed a member in VASP 6.6.1 (a patched build), and any other functional is a single point on its structures, strained to its own lattice but for HSE06 and r²SCAN+rVV10. On the cases calculated so far, the main method missed its check against published measurements, most of them taken from abstracts or at second hand: against solutes' measured enthalpies of segregation to elements' surfaces, the sign was right in 63 of 69. The size was off by 85% (0.33 eV) at the median of 30, and typically 1.7 times the measured one, and the order was right in 87% of the pairs whose measurements differ by over 30%."], "members": [{"member": "(1 1 1)", "r2SCAN": -15.0, "PBEsol": -13.9, "RPBE": -15.3, "r2SCAN+rVV10": -13.9}, {"member": "(1 0 0)", "r2SCAN": -13.5, "PBEsol": -12.6, "RPBE": -13.7, "r2SCAN+rVV10": -12.5}], "agreement": {"margin": 1.0, "all methods": {"on_each_member's_sign": {"agree": 2, "disagree": 0}, "on_each_pair's_order": {"agree": 1, "disagree": 0}}, "PBEsol against r2SCAN": {"on_each_member's_sign": {"agree": 2, "disagree": 0}, "on_each_pair's_order": {"agree": 1, "disagree": 0}, "mean_difference": 1.0, "mean_absolute_difference_as_percent_of_the_mean_size": 7.0, "mean_absolute_difference_in_changes_between_members_as_percent_of_their_mean_size": 13.3}, "RPBE against r2SCAN": {"on_each_member's_sign": {"agree": 2, "disagree": 0}, "on_each_pair's_order": {"agree": 1, "disagree": 0}, "mean_difference": -0.25, "mean_absolute_difference_as_percent_of_the_mean_size": 1.8, "mean_absolute_difference_in_changes_between_members_as_percent_of_their_mean_size": 6.7}, "r2SCAN+rVV10 against r2SCAN": {"on_each_member's_sign": {"agree": 2, "disagree": 0}, "on_each_pair's_order": {"agree": 1, "disagree": 0}, "mean_difference": 1.05, "mean_absolute_difference_as_percent_of_the_mean_size": 7.4, "mean_absolute_difference_in_changes_between_members_as_percent_of_their_mean_size": 6.7}}}]}